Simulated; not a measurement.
{"material": "Pnnm PtO₂(010) on I-42d CuBSe₂(101)", "family": "junctions of semiconductors and insulators", "design": {"substrate": "CuBSe2", "film": "PtO2", "fit": 1}, "method": "One abrupt interface between two stoichiometric slabs in vacuum, at 0 K, with the film strained to the substrate. Indices are on the axes of each space group's standard setting. Each crystal was relaxed beforehand in r²SCAN+rVV10 in VASP. The learned potential PET-MAD ranked its faces and endings, and with D3 chose the arrangement, and but for magnetic metals and some other magnets set the film's thinning and inner displacements and each slab's far face, which DFT holds as they are. r²SCAN+rVV10 in our DFT code (PAW, 480 eV, dipole correction) relaxed up to 6 Å on each side of the interface, and the same atoms of each slab alone, for up to three pairs of endings. The values are those of the pair with the highest work of separation less the cost of its two cuts, which is the potential's less what the bare slabs gain in DFT. Band edges are those of the unstrained bulk crystals in HSE06, plus any spin–orbit shift from r²SCAN in VASP, lined up by the atoms' potentials in each slab's middle, and followed to the interface along any field there.", "check_against_measurements": {"summary": "The valence offsets were compared with published measurements on 103 pairs, whatever face was measured, and the conduction offsets on 40, many of them derived from measured gaps. They were 0.91 and 0.93 eV off (root mean square). Half of the valence offsets were within 0.38 eV, but 19 missed by over 1 eV, and the worst by 3.9 eV. Sorted afterwards, those with a face that is said to be made neutral by a partly filled plane, or with a warning of a field, did no better than predicting no change, and those with a gap of over 6 eV were about 1.2 eV off. The work and the dipole are unchecked. About a fifth of the library was added after this comparison: most of its magnets, ordered alloys and semimetals, every crystal of over 24 atoms, and those with Pr, Nd or a noble gas.", "properties": {"valence offset": {"bar": "missed, with a mean error in a change of 0.92 eV, against a bar of 0.35 and 1.76 for predicting no change", "least_change_taken_as_resolved": "0.95 eV"}, "conduction offset": {"bar": "missed, with a mean error in a change of 0.70 eV, against a bar of 0.35 and 1.42 for predicting no change", "least_change_taken_as_resolved": "0.95 eV"}}}, "known_limit": "Our DFT code often warns that a k-mesh, which is shifted off Γ, lacks the crystal's symmetry. For 107 bulk crystals with that warning, the HSE06 gaps were within 0.1 eV of VASP's. Its effect on the slabs is untested.", "warnings": ["Nothing tests how far the two crystals would react in time, or whether this interface could be grown. Other faces, endings or oxygen contents can give very different values."], "caution": "Some of these results are doubtful; see the notes after them.", "substrate": {"formula": "CuBSe2", "space_group": "I-42d", "lattice_lengths_A": [5.273, 5.273, 9.643], "face": "(101)", "cells_in_the_ending": 1, "outer_planes_before_relaxing": "Se, B at 0.4 Å, Se at 0.9 Å, B at 1.5 Å", "on_the_relaxed_bare_face": "each element's outermost atom lies at a depth of 0.0 Å for Se, 0.9 Å for B and 2.5 Å for Cu", "hse06_gap_eV": 2.34, "r2scan_rvv10_gap_without_spin_orbit_coupling_eV": 1.66, "spin_orbit_coupling_included": true, "bare_ionisation_energy_eV": 5.74, "bare_electron_affinity_eV": 3.4}, "film": {"formula": "PtO2", "space_group": "Pnnm", "lattice_lengths_A": [4.501, 4.525, 3.154], "face": "(010)", "cells_in_the_ending": 1, "outer_planes_before_relaxing": "O, Pt at 1.1 Å, O₂ at 2.2 Å (the cut goes through a plane of O₂, and leaves it partly filled, with O)", "on_the_relaxed_bare_face": "each element's outermost atom lies at a depth of 0.0 Å for O and 1.1 Å for Pt", "note": "The lattice lengths are the unstrained crystal's, and the bare levels the strained film's.", "hse06_gap_eV": 2.11, "r2scan_rvv10_gap_without_spin_orbit_coupling_eV": 0.87, "spin_orbit_coupling_included": true, "bare_ionisation_energy_eV": 8.4, "bare_electron_affinity_eV": 6.29}, "fit": "6 cells of PtO₂(010) on 3 of CuBSe₂(101), with [001] along [1-3-1], in 86.9 Å² and 276 atoms; the film is strained by +2.1% and −0.1% in the plane and −0.7% along its normal", "values": {"valence_offset_eV": -0.69, "conduction_offset_eV": -0.92, "work_of_separation_J_per_m2": 1.81, "shortest_distance_across_A": 1.31, "interface_dipole_eV": 1.98, "alignment": "staggered (type II), with the lower conduction edge in PtO₂ and the higher valence edge in CuBSe₂"}, "standard_errors": {"work_of_separation_J_per_m2": 0.12, "valence_offset_eV": 0.03, "conduction_offset_eV": 0.03, "interface_dipole_eV": 0.22, "shortest_distance_across_A": 0.27}, "definitions": {"valence_offset_eV": "The film's valence edge less the substrate's.", "conduction_offset_eV": "The film's conduction edge less the substrate's.", "work_of_separation_J_per_m2": "The energy to part the interface into two relaxed slabs, with the film still strained.", "shortest_distance_across_A": "The shortest distance between an atom of the substrate and one of the film.", "interface_dipole_eV": "How far joining raises the film's levels against the substrate's, from where a common vacuum level puts them.", "standard_errors": "Rough allowances for tied endings, a field in a slab, charge in r²SCAN's bands or a semimetal's gap on the k-mesh. They aren't statistical, and leave out the method's own error."}, "search": ["the learned potential PET-MAD, with D3's dispersion, relaxed 64 placings of 2 pairs of endings, and has a work of separation of 1.44 J/m² for this one", "CuBSe₂ ends, before relaxing and in one cell of its face, in Se, B at 0.4 Å, Se at 0.9 Å, B at 1.5 Å", "PtO₂ ends, before relaxing and in one cell of its face, in O, Pt at 1.1 Å, O₂ at 2.2 Å (the cut goes through a plane of O₂, and leaves it partly filled, with O)"], "other_endings": ["in the same DFT with CuBSe₂ ending in Cu, Se at 0.6 Å, Cu at 1.2 Å, Se at 1.9 Å, which ranks 0.25 J/m² behind: valence offset −0.75 eV, conduction offset −0.98 eV, dipole +2.42 eV and work of separation 1.57 J/m², with a bare ionisation energy of 5.24 eV for CuBSe₂ and O–Se nearest across (its joined cell's furthest atom, of Cu, moved 1.48 Å; less sure, for next to no gap in the joined cell, states deep in a bare slab's gap, a rearranged joined cell and the start of a reaction or of mixing)", "another pair of endings ties with the first, in this ranking or in the potential's alone, so its values could have come first"], "bonding": "shortest distance across 1.31 Å (O–B, the film's atom first); contacts within 1.17 times their covalent radii and 0.7 Å of both atoms' shortest: O–B 3.5 per nm² at 1.31–1.37 Å, O–Se 2.3 per nm² at 1.83–1.86 Å, Pt–Se 3.5 per nm² at 2.41–2.84 Å", "structure": {"cell_A": [[7.91, 5.495, 0.0], [-7.91, 5.495, 0.0], [0.0, 0.0, 53.76]], "symbols": "Cu Se Cu Se B Se B Se Cu Se Cu Se B Se B Se Cu Se Cu Se B Se B Se Cu Se Cu Se B Se B Se Cu Se Cu Se B Se B Se Cu Se Cu Se B Se B Se Cu Se Cu Se B Se B Se Cu Se Cu Se B Se B Se Cu Se Cu Se B Se B Se Cu Se Cu Se B Se B Se Cu Se Cu Se B Se B Se Cu Se Cu Se B Se B Se O Pt O O Pt O O Pt O O Pt O O Pt O O Pt O O Pt O O Pt O O Pt O O Pt O O Pt O O Pt O O Pt O O Pt O O Pt O O Pt O O Pt O O Pt O O Pt O O Pt O O Pt O O Pt O O Pt O O Pt O O Pt O O Pt O O Pt O O Pt O O Pt O O Pt O O Pt O O Pt O O Pt O O Pt O O Pt O O Pt O O Pt O O Pt O O Pt O O Pt O O Pt O O Pt O O Pt O O Pt O O Pt O O Pt O O Pt O O Pt O O Pt O O Pt O O Pt O O Pt O O Pt O O Pt O O Pt O O Pt O O Pt O O Pt O O Pt O O Pt O", "substrate_atoms": 96, "positions_from_the_learned_potential_A": [[2.72, 7.02, 6.86], [-0.68, 8.15, 6.59], [-5.02, 3.92, 7.64], [1.24, 6.01, 8.19], [-0.06, 7.65, 8.49], [1.07, 9.32, 9.12], [2.64, 5.52, 9.69], [-1.33, 7.09, 10.05], [2.63, 8.91, 10.84], [-3.71, 5.09, 11.42], [-0.0, 6.78, 11.99], [1.32, 8.59, 12.78], [-0.0, 10.16, 13.15], [-1.56, 6.36, 13.73], [2.64, 8.05, 14.31], [-3.96, 4.12, 14.67], [-0.0, 5.93, 15.46], [1.56, 7.62, 16.04], [-0.0, 9.31, 16.62], [-1.32, 5.62, 17.41], [2.64, 7.2, 17.78], [-4.2, 3.39, 18.35], [-5.29, 5.06, 18.93], [1.31, 6.65, 19.33], [-0.03, 8.42, 20.18], [-6.32, 4.65, 20.66], [2.64, 6.39, 21.3], [-1.43, 7.99, 22.07], [-5.14, 4.33, 22.31], [1.19, 5.83, 23.11], [-0.26, 7.24, 23.71], [0.97, 9.17, 24.1], [-2.55, 7.02, 6.86], [1.96, 2.66, 6.59], [5.52, 3.92, 7.64], [-4.03, 6.01, 8.19], [2.58, 2.16, 8.49], [3.71, 3.82, 9.12], [-2.63, 5.52, 9.69], [1.3, 1.6, 10.05], [-2.64, 8.91, 10.84], [6.84, 5.09, 11.42], [-5.27, 6.78, 11.99], [3.96, 3.09, 12.78], [2.64, 4.67, 13.15], [1.08, 0.86, 13.73], [-2.64, 8.05, 14.31], [-1.32, 9.62, 14.67], [-5.27, 5.93, 15.46], [-3.71, 7.62, 16.04], [2.64, 3.82, 16.62], [-6.59, 5.62, 17.41], [-2.64, 7.2, 17.78], [-1.56, 8.89, 18.35], [5.3, 5.11, 18.87], [-3.95, 6.6, 19.3], [2.68, 2.94, 20.02], [4.19, 4.69, 20.51], [-2.77, 6.19, 21.32], [1.43, 2.69, 22.01], [5.33, 4.29, 22.13], [-4.16, 5.86, 23.19], [2.69, 2.17, 23.58], [3.89, 4.16, 23.56], [0.08, 1.52, 6.86], [-3.31, 2.66, 6.59], [0.25, 3.92, 7.64], [6.52, 6.01, 8.19], [-2.7, 2.16, 8.49], [-1.56, 3.82, 9.12], [0.0, 0.02, 9.69], [3.94, 7.09, 10.05], [-0.0, 3.41, 10.84], [1.56, 5.09, 11.42], [5.27, 6.78, 11.99], [-1.32, 3.09, 12.78], [-2.64, 4.67, 13.15], [3.71, 6.36, 13.73], [-0.0, 2.55, 14.31], [1.32, 4.12, 14.67], [5.27, 5.93, 15.46], [-1.08, 2.13, 16.04], [-2.64, 3.82, 16.62], [3.96, 5.62, 17.41], [-0.0, 1.7, 17.78], [1.08, 3.39, 18.35], [-0.01, 5.08, 18.97], [-1.31, 1.19, 19.27], [-2.67, 2.99, 20.13], [-1.04, 4.62, 20.74], [0.12, 0.91, 21.13], [3.95, 8.21, 22.09], [0.07, 4.21, 22.5], [6.46, 5.86, 22.72], [-2.44, 2.0, 23.66], [-0.84, 3.3, 24.1], [-3.02, 6.88, 47.17], [-4.07, 5.57, 46.11], [-2.4, 5.98, 45.06], [-5.07, 6.94, 45.05], [-1.46, 4.68, 43.92], [-3.14, 4.28, 42.86], [-3.15, 7.05, 42.73], [-4.09, 5.59, 41.7], [-2.38, 5.94, 40.67], [-5.01, 6.86, 40.48], [-1.45, 4.67, 39.45], [-3.16, 4.31, 38.42], [-3.16, 7.06, 38.23], [-4.09, 5.59, 37.2], [-2.38, 5.94, 36.18], [-5.01, 6.86, 35.98], [-1.45, 4.67, 34.96], [-3.16, 4.31, 33.93], [-3.16, 7.06, 33.74], [-4.09, 5.59, 32.71], [-2.38, 5.94, 31.69], [-5.01, 6.86, 31.49], [-1.45, 4.64, 30.47], [-3.13, 4.25, 29.44], [-3.13, 7.0, 29.35], [-4.1, 5.58, 28.3], [-2.45, 5.98, 27.2], [-5.03, 6.84, 27.16], [-1.64, 4.73, 25.79], [4.74, 7.18, 24.71], [2.25, 5.05, 47.17], [1.2, 3.74, 46.11], [2.88, 4.15, 45.06], [0.21, 5.11, 45.05], [3.82, 2.85, 43.92], [2.13, 2.45, 42.86], [2.12, 5.22, 42.73], [1.19, 3.76, 41.7], [2.9, 4.11, 40.67], [0.26, 5.03, 40.48], [3.82, 2.84, 39.45], [2.11, 2.48, 38.42], [2.11, 5.23, 38.23], [1.19, 3.76, 37.2], [2.9, 4.11, 36.18], [0.26, 5.03, 35.98], [3.82, 2.84, 34.96], [2.11, 2.48, 33.93], [2.11, 5.23, 33.74], [1.19, 3.76, 32.71], [2.9, 4.11, 31.69], [0.26, 5.03, 31.49], [3.81, 2.84, 30.47], [2.07, 2.53, 29.46], [2.12, 5.23, 29.26], [1.17, 3.82, 28.15], [2.83, 4.19, 27.07], [0.26, 5.08, 26.86], [-3.96, 8.08, 26.08], [2.24, 2.25, 24.88], [-5.66, 5.05, 47.17], [1.2, 9.23, 46.11], [-5.03, 4.15, 45.06], [0.21, 10.6, 45.05], [-4.09, 2.85, 43.92], [2.13, 7.95, 42.86], [-5.79, 5.22, 42.73], [1.19, 9.25, 41.7], [-5.01, 4.11, 40.67], [0.26, 10.52, 40.48], [-4.09, 2.84, 39.45], [2.11, 7.98, 38.42], [-5.8, 5.23, 38.23], [1.19, 9.25, 37.2], [-5.01, 4.11, 36.18], [0.26, 10.52, 35.98], [-4.09, 2.84, 34.96], [2.11, 7.98, 33.93], [-5.8, 5.23, 33.74], [1.19, 9.25, 32.71], [-5.01, 4.11, 31.69], [0.26, 10.52, 31.49], [3.83, 8.32, 30.47], [2.16, 7.94, 29.42], [-5.78, 5.18, 29.35], [1.2, 9.23, 28.28], [-5.05, 4.19, 27.16], [0.21, 10.57, 27.21], [-4.02, 2.96, 25.97], [2.16, 8.04, 24.88], [-0.39, 3.21, 47.17], [-1.43, 1.91, 46.11], [0.24, 2.32, 45.06], [-2.43, 3.28, 45.05], [1.18, 1.02, 43.92], [-0.51, 0.62, 42.86], [-0.52, 3.39, 42.73], [-1.45, 1.92, 41.7], [0.26, 2.28, 40.67], [-2.38, 3.2, 40.48], [1.19, 1.01, 39.45], [-0.52, 0.65, 38.42], [-0.52, 3.4, 38.23], [-1.45, 1.92, 37.2], [0.26, 2.28, 36.18], [-2.38, 3.2, 35.98], [1.19, 1.01, 34.96], [-0.52, 0.65, 33.93], [-0.52, 3.4, 33.74], [-1.45, 1.92, 32.71], [0.26, 2.28, 31.69], [-2.38, 3.2, 31.49], [1.18, 1.02, 30.46], [-0.56, 0.69, 29.47], [-0.52, 3.4, 29.24], [-1.46, 1.95, 28.19], [0.21, 2.36, 27.08], [-2.38, 3.27, 26.95], [-6.7, 6.32, 26.05], [-0.43, 0.5, 25.08], [-0.39, 8.71, 47.17], [-1.43, 7.4, 46.11], [0.24, 7.81, 45.06], [-2.43, 8.77, 45.05], [1.18, 6.51, 43.92], [-0.51, 6.12, 42.86], [-0.52, 8.88, 42.73], [-1.45, 7.42, 41.7], [0.26, 7.77, 40.67], [-2.38, 8.69, 40.48], [1.19, 6.51, 39.45], [-0.52, 6.15, 38.42], [-0.52, 8.9, 38.23], [-1.45, 7.42, 37.2], [0.26, 7.77, 36.18], [-2.38, 8.69, 35.98], [1.19, 6.51, 34.96], [-0.52, 6.15, 33.93], [-0.52, 8.9, 33.74], [-1.45, 7.42, 32.71], [0.26, 7.77, 31.69], [-2.38, 8.69, 31.49], [1.2, 6.5, 30.47], [-0.48, 6.07, 29.45], [-0.48, 8.84, 29.34], [-1.44, 7.38, 28.29], [0.25, 7.81, 27.21], [-2.38, 8.64, 27.14], [1.19, 6.5, 25.92], [-0.69, 6.59, 24.89], [4.89, 6.88, 47.17], [3.84, 5.57, 46.11], [5.51, 5.98, 45.06], [2.84, 6.94, 45.05], [6.45, 4.68, 43.92], [4.77, 4.28, 42.86], [4.76, 7.05, 42.73], [3.82, 5.59, 41.7], [5.53, 5.94, 40.67], [2.9, 6.86, 40.48], [6.46, 4.67, 39.45], [4.75, 4.31, 38.42], [4.75, 7.06, 38.23], [3.82, 5.59, 37.2], [5.53, 5.94, 36.18], [2.9, 6.86, 35.98], [6.46, 4.67, 34.96], [4.75, 4.31, 33.93], [4.75, 7.06, 33.74], [3.82, 5.59, 32.71], [5.53, 5.94, 31.69], [2.9, 6.86, 31.49], [6.45, 4.67, 30.47], [4.73, 4.34, 29.47], [4.73, 7.06, 29.23], [3.8, 5.59, 28.17], [5.5, 5.97, 27.12], [2.86, 6.85, 26.97], [-1.33, 10.04, 26.05], [5.07, 3.68, 24.84]], "relaxed_positions_A": [[2.72, 7.02, 6.86], [-0.68, 8.15, 6.59], [-5.02, 3.92, 7.64], [1.24, 6.01, 8.19], [-0.06, 7.65, 8.49], [1.07, 9.32, 9.12], [2.64, 5.52, 9.69], [-1.33, 7.09, 10.05], [2.63, 8.91, 10.84], [-3.71, 5.09, 11.42], [0.0, 6.78, 11.99], [1.32, 8.59, 12.78], [0.0, 10.16, 13.15], [-1.56, 6.36, 13.73], [2.64, 8.05, 14.31], [-3.96, 4.12, 14.67], [0.0, 5.93, 15.46], [1.56, 7.62, 16.04], [0.0, 9.31, 16.62], [-1.32, 5.62, 17.41], [2.64, 7.2, 17.78], [-4.2, 3.39, 18.35], [-5.3, 5.07, 18.9], [1.31, 6.67, 19.33], [-0.03, 8.43, 20.25], [-6.22, 4.68, 20.7], [2.59, 6.45, 21.35], [-1.54, 7.93, 22.03], [-4.61, 4.6, 21.97], [1.1, 5.9, 23.16], [-0.49, 7.21, 23.86], [0.44, 9.09, 24.35], [-2.55, 7.02, 6.86], [1.96, 2.66, 6.59], [5.52, 3.92, 7.64], [-4.03, 6.01, 8.19], [2.58, 2.16, 8.49], [3.71, 3.82, 9.12], [-2.63, 5.52, 9.69], [1.3, 1.6, 10.05], [-2.64, 8.91, 10.84], [6.84, 5.09, 11.42], [-5.27, 6.78, 11.99], [3.96, 3.09, 12.78], [2.64, 4.67, 13.15], [1.08, 0.86, 13.73], [-2.64, 8.05, 14.31], [-1.32, 9.62, 14.67], [-5.27, 5.93, 15.46], [-3.71, 7.62, 16.04], [2.64, 3.82, 16.62], [-6.59, 5.62, 17.41], [-2.64, 7.2, 17.78], [-1.56, 8.89, 18.35], [5.28, 5.1, 18.88], [-3.95, 6.61, 19.31], [2.66, 2.94, 20.03], [4.14, 4.71, 20.52], [-2.99, 6.07, 21.44], [1.4, 2.67, 22.02], [5.28, 4.23, 22.14], [-4.21, 5.87, 23.44], [2.66, 2.29, 23.64], [3.87, 4.16, 23.59], [0.08, 1.52, 6.86], [-3.31, 2.66, 6.59], [0.25, 3.92, 7.64], [6.52, 6.01, 8.19], [-2.7, 2.16, 8.49], [-1.56, 3.82, 9.12], [0.0, 0.02, 9.69], [3.94, 7.09, 10.05], [-0.0, 3.41, 10.84], [1.56, 5.09, 11.42], [5.27, 6.78, 11.99], [-1.32, 3.09, 12.78], [-2.64, 4.67, 13.15], [3.71, 6.36, 13.73], [0.0, 2.55, 14.31], [1.32, 4.12, 14.67], [5.27, 5.93, 15.46], [-1.08, 2.13, 16.04], [-2.64, 3.82, 16.62], [3.96, 5.62, 17.41], [0.0, 1.7, 17.78], [1.08, 3.39, 18.35], [-0.01, 5.08, 18.98], [-1.29, 1.16, 19.29], [-2.6, 2.96, 20.07], [-1.04, 4.65, 20.76], [0.11, 0.85, 21.19], [4.03, 8.23, 22.05], [0.09, 4.21, 22.51], [6.45, 5.75, 22.79], [-2.54, 1.96, 23.66], [-0.88, 3.25, 24.08], [-3.03, 6.86, 47.16], [-4.08, 5.56, 46.1], [-2.41, 5.97, 45.05], [-5.08, 6.93, 45.04], [-1.47, 4.67, 43.91], [-3.15, 4.27, 42.85], [-3.16, 7.04, 42.72], [-4.1, 5.57, 41.69], [-2.39, 5.93, 40.66], [-5.02, 6.85, 40.46], [-1.46, 4.66, 39.44], [-3.17, 4.3, 38.41], [-3.17, 7.05, 38.22], [-4.1, 5.57, 37.19], [-2.39, 5.93, 36.17], [-5.02, 6.85, 35.97], [-1.46, 4.66, 34.95], [-3.17, 4.3, 33.92], [-3.17, 7.05, 33.73], [-4.1, 5.57, 32.7], [-2.39, 5.93, 31.68], [-5.02, 6.85, 31.48], [-1.45, 4.63, 30.46], [-3.13, 4.23, 29.42], [-3.13, 7.0, 29.33], [-4.09, 5.57, 28.3], [-2.44, 5.96, 27.22], [-5.01, 6.89, 27.18], [-1.7, 4.66, 25.86], [4.65, 7.13, 24.71], [2.24, 5.03, 47.16], [1.19, 3.72, 46.1], [2.87, 4.13, 45.05], [0.2, 5.1, 45.04], [3.81, 2.84, 43.91], [2.12, 2.44, 42.85], [2.11, 5.2, 42.72], [1.18, 3.74, 41.69], [2.89, 4.1, 40.66], [0.25, 5.01, 40.46], [3.81, 2.83, 39.44], [2.1, 2.47, 38.41], [2.1, 5.22, 38.22], [1.18, 3.74, 37.19], [2.89, 4.1, 36.17], [0.25, 5.01, 35.97], [3.81, 2.83, 34.95], [2.1, 2.47, 33.92], [2.1, 5.22, 33.73], [1.18, 3.74, 32.7], [2.89, 4.1, 31.68], [0.25, 5.01, 31.48], [3.81, 2.83, 30.46], [2.08, 2.5, 29.44], [2.12, 5.19, 29.24], [1.14, 3.79, 28.18], [2.83, 4.14, 27.13], [0.21, 5.03, 26.91], [-3.91, 8.09, 26.09], [2.24, 2.34, 24.94], [-5.67, 5.03, 47.16], [1.19, 9.22, 46.1], [-5.04, 4.13, 45.05], [0.2, 10.59, 45.04], [-4.1, 2.84, 43.91], [2.12, 7.93, 42.85], [-5.8, 5.2, 42.72], [1.18, 9.24, 41.69], [-5.02, 4.1, 40.66], [0.25, 10.51, 40.46], [-4.1, 2.83, 39.44], [2.1, 7.96, 38.41], [-5.81, 5.22, 38.22], [1.18, 9.24, 37.19], [-5.02, 4.1, 36.17], [0.25, 10.51, 35.97], [-4.1, 2.83, 34.95], [2.1, 7.96, 33.92], [-5.81, 5.22, 33.73], [1.18, 9.24, 32.7], [-5.02, 4.1, 31.68], [0.25, 10.51, 31.48], [3.83, 8.29, 30.46], [2.16, 7.89, 29.41], [-5.78, 5.18, 29.33], [1.21, 9.23, 28.29], [-5.05, 4.2, 27.18], [0.26, 10.59, 27.2], [-4.1, 2.93, 25.99], [1.89, 8.14, 25.02], [-0.4, 3.2, 47.16], [-1.44, 1.89, 46.1], [0.23, 2.3, 45.05], [-2.44, 3.26, 45.04], [1.17, 1.01, 43.91], [-0.52, 0.61, 42.85], [-0.53, 3.37, 42.72], [-1.46, 1.91, 41.69], [0.25, 2.26, 40.66], [-2.39, 3.18, 40.46], [1.18, 1.0, 39.44], [-0.53, 0.64, 38.41], [-0.53, 3.39, 38.22], [-1.46, 1.91, 37.19], [0.25, 2.26, 36.17], [-2.39, 3.18, 35.97], [1.18, 1.0, 34.95], [-0.53, 0.64, 33.92], [-0.53, 3.39, 33.73], [-1.46, 1.91, 32.7], [0.25, 2.26, 31.68], [-2.39, 3.18, 31.48], [1.17, 1.0, 30.46], [-0.55, 0.64, 29.43], [-0.54, 3.35, 29.24], [-1.47, 1.91, 28.18], [0.21, 2.36, 27.14], [-2.44, 3.22, 26.96], [-6.65, 6.39, 26.08], [-0.41, 0.65, 25.12], [-0.4, 8.7, 47.16], [-1.44, 7.39, 46.1], [0.23, 7.8, 45.05], [-2.44, 8.76, 45.04], [1.17, 6.5, 43.91], [-0.52, 6.1, 42.85], [-0.53, 8.87, 42.72], [-1.46, 7.41, 41.69], [0.25, 7.76, 40.66], [-2.39, 8.68, 40.46], [1.18, 6.49, 39.44], [-0.53, 6.13, 38.41], [-0.53, 8.88, 38.22], [-1.46, 7.41, 37.19], [0.25, 7.76, 36.17], [-2.39, 8.68, 35.97], [1.18, 6.49, 34.95], [-0.53, 6.13, 33.92], [-0.53, 8.88, 33.73], [-1.46, 7.41, 32.7], [0.25, 7.76, 31.68], [-2.39, 8.68, 31.48], [1.19, 6.46, 30.46], [-0.49, 6.05, 29.42], [-0.49, 8.82, 29.33], [-1.43, 7.37, 28.29], [0.25, 7.78, 27.25], [-2.31, 8.66, 27.11], [1.08, 6.49, 25.94], [-0.92, 6.55, 24.97], [4.88, 6.86, 47.16], [3.83, 5.56, 46.1], [5.5, 5.97, 45.05], [2.83, 6.93, 45.04], [6.44, 4.67, 43.91], [4.76, 4.27, 42.85], [4.75, 7.04, 42.72], [3.81, 5.57, 41.69], [5.52, 5.93, 40.66], [2.89, 6.85, 40.46], [6.45, 4.66, 39.44], [4.74, 4.3, 38.41], [4.74, 7.05, 38.22], [3.81, 5.57, 37.19], [5.52, 5.93, 36.17], [2.89, 6.85, 35.97], [6.45, 4.66, 34.95], [4.74, 4.3, 33.92], [4.74, 7.05, 33.73], [3.81, 5.57, 32.7], [5.52, 5.93, 31.68], [2.89, 6.85, 31.48], [6.45, 4.65, 30.46], [4.74, 4.29, 29.41], [4.75, 7.01, 29.22], [3.78, 5.57, 28.16], [5.51, 5.91, 27.12], [2.8, 6.8, 26.92], [-1.23, 10.06, 26.0], [5.13, 3.69, 24.82]], "largest_force_eV_per_A": 0.022}, "notes_on_the_results": {"warnings": ["Alone, the slab of PtO₂ has states deep in its gap, as a face that isn't fully reconstructed does. Its bare levels, the dipole and the work may therefore be far from a real surface's, and so may the line-up where the crystals hardly bond.", "The joined cell has next to no gap in r²SCAN, so the offsets depend on how the states there are filled.", "The joined cell has rearranged, moving an atom of O in PtO₂ by 2.7 Å, and another search could end elsewhere.", "The crystals have begun to react or mix, and the values include that. These atoms have lost at least half of their shortest bonds to their own crystal, and are bonded to the other: 1 Se of CuBSe₂ (from B to O) and 1 O of PtO₂ (from Pt to B)."]}, "run_times": ["structure search with the learned potential PET-MAD and D3 (276 atoms): 1,256 s on 16 vCPUs (AMD EPYC).", "r²SCAN+rVV10 potentials and edges of a bulk crystal in our DFT code, 2 runs (6 to 8 atoms): 5 to 9 s each on 16 vCPUs (AMD EPYC).", "HSE06 band edges of a bulk crystal in our DFT code, 2 runs (6 to 8 atoms): 6 to 15 s each on 16 vCPUs (AMD EPYC).", "r²SCAN+rVV10 relaxation of a slab in our DFT code, 5 runs (96 to 276 atoms): 170 to 3,452 s each on 16 vCPUs (Intel Xeon).", "r²SCAN+rVV10 single point of a slab in our DFT code, 2 runs (276 atoms): 939 to 1,705 s each on 60 vCPUs (Intel Xeon).", "r²SCAN+rVV10 single point of a slab in our DFT code, 3 runs (96 to 180 atoms): 236 to 420 s each on 16 vCPUs (Intel Xeon)."]}